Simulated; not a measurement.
{"series": "Adsorption of benzaldehyde on metals with adsorbed O", "what_changes": "the metal, with its usual cover of O", "about": "These values are gathered from the members' own records, and the series may have further members that aren't given here. A pair of members is compared in the methods that have both. The methods disagree on it if two put it in opposite orders, each by more than any stated margin, and it's otherwise too close to tell if one is within that margin. Signs are counted likewise. A percentage is null where the mean size is within the margin. Agreement between methods doesn't show that they're right.", "quantities": [{"quantity": "adsorption energy, in eV", "methods_and_checks": ["Plane-wave PAW DFT, with one adsorbate in a periodic slab's cell. A learned potential proposed the poses, r²SCAN+rVV10 relaxed the best, and the other functionals took its lowest structure, which they relaxed again on metals and left as it was elsewhere, so another form may be lower in them. Each value is for the lowest structure found in which the adsorbate stays whole, counted from the clean slab and the free adsorbate, and is negative for binding. A member that reacted in every start, or in effect in its lowest structure, is missing. Reactions weren't searched for and no barrier was calculated, so a member with no remark on a lower product may be only metastable too. Members can also differ in their cell, as each one's coverage shows, and unlike surfaces in their slab's thickness and in how fully they're ended."], "members": [{"member": "Mo(110), with half a layer of O in threefold hollows (2×1)", "note": "0.9 per nm²; O bonded to the surface's Mo at 2.10 Å; its class is unchecked against measurements", "r²SCAN+rVV10": -1.75, "rev-vdW-DF2": -1.49, "vdW-DF2": -0.87}, {"member": "Ru(0001), with a quarter layer of O in hcp hollows (2×2)", "note": "1.0 per nm²; O bonded to the surface's Ru at 2.03 Å, with 2 Ru–O bonds of the slab opened; its class is unchecked against measurements", "r²SCAN+rVV10": -1.89, "rev-vdW-DF2": -1.62, "vdW-DF2": 0.59}, {"member": "W(110), with half a layer of O in threefold hollows (2×1)", "note": "0.9 per nm²; O bonded to the surface's W at 2.07 Å; its class is unchecked against measurements", "r²SCAN+rVV10": -1.9, "rev-vdW-DF2": -1.63, "vdW-DF2": -0.96}], "agreement": {"margin": 0.05, "all methods": {"on_each_member's_sign": {"agree": 2, "disagree": 1}, "on_each_pair's_order": {"agree": 1, "disagree": 1, "too_close_to_tell": 1}}, "rev-vdW-DF2 against r²SCAN+rVV10": {"on_each_member's_sign": {"agree": 3, "disagree": 0}, "on_each_pair's_order": {"agree": 2, "disagree": 0, "too_close_to_tell": 1}, "mean_difference": 0.267, "mean_absolute_difference_as_percent_of_the_mean_size": 14.4, "mean_absolute_difference_in_changes_between_members_as_percent_of_their_mean_size": 6.7}, "vdW-DF2 against r²SCAN+rVV10": {"on_each_member's_sign": {"agree": 2, "disagree": 1}, "on_each_pair's_order": {"agree": 1, "disagree": 1, "too_close_to_tell": 1}, "mean_difference": 1.43, "mean_absolute_difference_as_percent_of_the_mean_size": 77.6, "mean_absolute_difference_in_changes_between_members_as_percent_of_their_mean_size": 1066.7}}}]}